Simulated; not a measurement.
{"property": "energy of a planar fault in a random alloy", "host": "Ru", "host_structure": "hcp", "alloy": "Ru(1−x)Al(x) at x = 0.083", "fault": "midpoint of the slip by 1/3[1 -1 0 0] on (0 0 0 1)", "series": ["The midpoint of the slip by 1/3[1 -1 0 0] on (0 0 0 1) in hcp Ru(1−x)Al(x)", "The midpoint of the slip by 1/3[1 -1 0 0] on (0 0 0 1) in hcp Ru with a guest on a twelfth of the sites of Ru"], "definition": "The energy is the excess over the same cell before it slips, for each unit of area. The midpoint lies at or near the top of the slip's barrier. It's the mean over six planes, each slipped in turn, with no atoms changing places, and so with no segregation. The alloy is taken as random, in the host's structure, and needn't be stable so.", "method": "r²SCAN, with plane waves and PAW, in a leaning periodic cell of 72 atoms with no vacuum, and one fault in its 13 Å. The cell is a special quasirandom one of our own making, with as many guests in each plane, annealed so that their pairs, and the changes in those on slipping, are near a random alloy's. Its volume and c/a and atoms were relaxed. After each slip the atoms and the cell's height relaxed again, with each atomic plane's centre held sideways. The plane waves faded out smoothly about a cutoff of 450 eV, with Gaussian smearing of 0.2 eV, and energies are taken to zero width. It was relaxed on 3×3×2 k-points, and its energy is on 6×6×4. The DFT code's search for lower electronic states ran on each final structure, on the coarser mesh, and included magnetic ones. PBEsol and RPBE repeated every slip as single points on r²SCAN's structures, at 360 and 360 eV. The structures were scaled by 0.996 for PBEsol and 1.011 for RPBE, which brings the pure host to that functional's own volume. There is no spin–orbit coupling, and no vibration or temperature. r²SCAN took 3 such cells, from different seeds, and the energy is their mean. The other methods took the first alone, and add r²SCAN's change from that to the mean. The details below are the first's.", "known_errors": "The energy of slip hasn't been checked against measurements. Denser k-meshes moved three metallic alloys' energies by about 2 mJ/m² or less, which is up to a third of a small one. Six pure metals in this short cell were within 3 mJ/m² of their own records, which is 16% for Ag. Dilute cells from different seeds can be alike, and then understate the error. ", "doubts": ["Some of these results are doubtful; see the notes after them."], "fault_energy_mJ_per_m2": {"r2SCAN": 802, "PBEsol": 824, "RPBE": 721}, "agreement": "The methods agree on the sign. They span 103, or 13% of their mean size.", "by_cell_r2SCAN_mJ_per_m2": [792, 802, 811], "by_slip_mJ_per_m2": {"r2SCAN": [726, 782, 804, 766, 886, 789], "PBEsol": [750, 804, 826, 787, 908, 811], "RPBE": [653, 703, 721, 687, 796, 709]}, "standard_deviation_of_single_slips_r2SCAN_mJ_per_m2": 53.2, "at_the_fault_r2SCAN": {"on_the_coarser_mesh_mJ_per_m2": 809, "expansion_along_the_normal_ang": 0.09, "bonds_across_a_plane": {"Al–Al": {"count": 0.2, "mean_ang": 2.683}, "Al–Ru": {"count": 3.7, "mean_ang": 2.61}, "Ru–Ru": {"count": 20.3, "mean_ang": 2.657}}}, "before_the_slip_r2SCAN": {"a_ang": 2.701, "c_ang": 4.288, "a_over_the_host's": 0.999, "bonds_in_the_cell": {"Al–Al": {"count": 1.0, "mean_ang": 2.735}, "Al–Ru": {"count": 70.0, "mean_ang": 2.688}, "Ru–Ru": {"count": 361.0, "mean_ang": 2.674}}, "mean_bader_charges_e": {"Ru": -0.19, "Al": 2.04}, "cell_ang": [[8.104, -4.679, 0.0], [0.0, 9.358, 0.0], [0.0, 0.0, 12.863]], "atoms_ang": ["Ru 1.375 0.795 1.071", "Ru 2.700 3.093 1.076", "Ru 4.010 0.781 1.084", "Ru 5.392 3.103 1.074", "Ru 6.745 0.776 1.086", "Al 0.000 7.787 1.072", "Ru 1.361 5.452 1.065", "Ru 2.714 -1.575 1.073", "Ru 4.047 5.457 1.080", "Ru 5.409 -1.567 1.063", "Ru 6.757 -3.902 1.080", "Ru 0.004 3.112 1.074", "Al 2.709 1.575 3.277", "Ru 4.070 3.921 3.188", "Ru 5.429 1.565 3.180", "Ru 6.747 3.906 3.213", "Ru -0.004 6.240 3.246", "Ru 1.356 -0.776 3.236", "Ru 2.700 6.233 3.189", "Ru 4.054 -0.787 3.227", "Ru 5.396 -3.124 3.215", "Ru 6.764 -0.778 3.204", "Ru -0.011 1.566 3.215", "Ru 1.342 3.908 3.209", "Ru 1.345 0.778 5.409", "Ru 2.680 3.134 5.408", "Ru 4.046 0.769 5.374", "Al 5.395 3.117 5.356", "Ru 6.765 0.772 5.363", "Ru 0.005 7.792 5.343", "Ru 1.359 5.459 5.361", "Ru 2.699 -1.554 5.315", "Ru 4.046 5.482 5.360", "Ru 5.408 -1.552 5.318", "Ru 6.745 -3.887 5.358", "Ru 0.010 3.115 5.347", "Ru 2.681 1.568 7.503", "Ru 4.060 3.910 7.530", "Ru 5.436 1.566 7.536", "Ru 6.739 3.899 7.525", "Ru 0.002 6.241 7.495", "Ru 1.339 -0.778 7.504", "Ru 2.691 6.227 7.507", "Al 4.019 -0.769 7.482", "Ru 5.394 -3.109 7.480", "Ru 6.755 -0.783 7.477", "Ru -0.014 1.571 7.507", "Ru 1.329 3.924 7.505", "Ru 1.353 0.776 9.604", "Ru 2.690 3.126 9.603", "Ru 4.071 0.758 9.643", "Ru 5.403 3.116 9.627", "Ru 6.758 0.779 9.643", "Ru -0.003 7.794 9.660", "Ru 1.352 5.455 9.642", "Ru 2.705 -1.563 9.681", "Ru 4.033 5.458 9.653", "Al 5.434 -1.582 9.677", "Ru 6.773 -3.908 9.650", "Ru 0.024 3.104 9.654", "Al 2.706 1.569 11.737", "Ru 4.066 3.905 11.787", "Ru 5.424 1.565 11.780", "Ru 6.753 3.893 11.771", "Ru -0.012 6.240 11.748", "Ru 1.354 -0.780 11.778", "Ru 2.704 6.238 11.795", "Ru 4.053 -0.791 11.823", "Ru 5.406 -3.129 11.824", "Ru 6.762 -0.779 11.832", "Ru -0.016 1.564 11.794", "Ru 1.337 3.905 11.800"]}, "notes_on_the_results": {"doubts": ["r²SCAN gave atoms moments of up to 0.36 μB, though the host isn't a magnet. It tends to overstate metals' magnetism."]}, "run_times": ["r²SCAN relaxation of the perfect crystal, in the DFT code (2 atoms): 19 s on 8 vCPUs (AMD EPYC).", "r²SCAN relaxation and single point of the perfect alloy, in the DFT code, 3 runs (72 atoms): 540 to 763 s each on 16 vCPUs (AMD EPYC).", "r²SCAN relaxation and single point of the alloy, slipped on one plane, in the DFT code, 18 runs (72 atoms): 585 to 3,174 s each on 16 vCPUs (AMD EPYC).", "PBEsol search for the perfect crystal's volume, in the DFT code (2 atoms): 7 s on 8 vCPUs (AMD EPYC).", "PBEsol single points on r²SCAN's structures, in the DFT code, 7 runs (72 atoms): 166 to 305 s each on 16 vCPUs (AMD EPYC).", "RPBE search for the perfect crystal's volume, in the DFT code (2 atoms): 9 s on 8 vCPUs (AMD EPYC).", "RPBE single points on r²SCAN's structures, in the DFT code, 7 runs (72 atoms): 191 to 321 s each on 16 vCPUs (AMD EPYC)."]}